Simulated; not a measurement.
{"property": "segregation of a dopant, solute or vacancy to a planar fault", "host": "GaAs", "host_structure": "zinc-blende", "fault": "intrinsic stacking fault on (1 1 1)", "guest": "Tl on a site of Ga, neutral", "series": ["Guests on sites of Ga at the intrinsic stacking fault on (1 1 1) in zinc-blende GaAs"], "definition": "A segregation energy is that of the cell with the guest at a site, less that with it at the reference, 12.7 Å from the fault's middle. A negative one means that the fault binds the guest. The record is for this charge alone, which needn't be the stable one.", "method": "r²SCAN in VASP 6.6.1, with plane waves and PAW, in a fixed periodic cell of 192 sites, in which the faults lie 26 Å apart and the guest 13.9 Å from its images. The learned potential PET-MAD, which knows no charge, relaxed 20 starts, with the guest or its neighbours pushed off each site. r²SCAN relaxed every atom, from each ideal site, shaken and without symmetry. It took the PAW files As, Ga and Tl_d, and our own optimiser moved the atoms. Any Bader charges are critic2's, on VASP's grid, and any moments are within the PAW spheres. The plane waves had a cutoff of 350 eV, with Gaussian smearing of 0.01 eV, and energies are taken to zero width. The k-mesh was 2×2×1, shifted off Γ. Each final structure was run with and without spin, unless it had closed shells and a gap of over 0.4 eV, and the lower state kept. HSE06 and PBEsol repeated the main sites as single points on r²SCAN's structures, at 350 and 350 eV. The structures were scaled by 1.002 for PBEsol, which brings the pure host to that functional's own volume. HSE06 began from r²SCAN's spin, at the one k-point (¼, ¼, ¼) and with a coarser grid for the orbitals, and its energies add r²SCAN's change from those to its own mesh and grid. There is no spin–orbit coupling, and no vibration or temperature. Neighbours are listed out to 3.00 Å, or to 1.22 times the nearest one's distance if that is more. The clean fault's and the perfect crystal's values are from smaller cells, with their own meshes and cutoffs.", "known_errors": "No segregation energy has been checked against a measurement. Wider or longer cells moved ten guests' energies by 0.003 eV (3%) on average, and at most by 0.019. A search with about three times the starts, and harder shakes, changed one of 32 cases drawn at random by over 0.01 eV: an interstitial H, by 0.08. None of those guests had a lone pair. Any checks and tests that are quoted were made in another program, our DFT code, on like cells. On 33 cases in semiconductors, the two programs' segregation energies differed on average by 0.005 eV (2%) in r²SCAN and 0.004 (2%) in HSE06, and at most by 0.04 of 1.5 eV.", "segregation_energy_on_the_site_nearest_the_fault's_middle_eV": {"r2SCAN": -0.038, "HSE06": -0.032, "PBEsol": -0.029}, "agreement": "The methods agree on the sign. They span 0.009, or 27% of their mean size.", "sites": [{"height_ang": 0.41, "segregation_energy_eV": {"r2SCAN": -0.038, "HSE06": -0.032, "PBEsol": -0.029}, "r2SCAN": {"without_the_guest": {"stacking": "hexagonal", "neighbours_ang": "3 As at 2.459, 1 As at 2.467"}, "neighbours_ang": "4 As at 2.643", "move_off_the_site_ang": 0.01, "bader_charge_e": 0.4, "gap_on_a_mesh_that_misses_the_band_edges_eV": 1.67}}, {"height_ang": -2.88, "segregation_energy_eV": {"r2SCAN": -0.028, "HSE06": -0.025, "PBEsol": -0.024}, "r2SCAN": {"without_the_guest": {"stacking": "hexagonal", "neighbours_ang": "3 As at 2.458, 1 As at 2.467"}, "neighbours_ang": "3 As at 2.636, 1 As at 2.644", "move_off_the_site_ang": 0.0, "bader_charge_e": 0.4, "gap_on_a_mesh_that_misses_the_band_edges_eV": 1.69}}, {"height_ang": 3.7, "segregation_energy_eV": {"r2SCAN": -0.005}, "r2SCAN": {"without_the_guest": {"stacking": "cubic", "neighbours_ang": "4 As at 2.457"}, "neighbours_ang": "1 As at 2.633, 3 As at 2.639", "move_off_the_site_ang": 0.01, "bader_charge_e": 0.4, "gap_on_a_mesh_that_misses_the_band_edges_eV": 1.66}}, {"height_ang": 10.25, "segregation_energy_eV": {"r2SCAN": 0.0}, "r2SCAN": {"without_the_guest": {"stacking": "cubic", "neighbours_ang": "4 As at 2.456"}, "neighbours_ang": "4 As at 2.635", "move_off_the_site_ang": 0.01, "bader_charge_e": 0.4, "gap_on_a_mesh_that_misses_the_band_edges_eV": 1.7}}, {"height_ang": -12.71, "role": "the reference", "stands_at_eV": 0.0, "r2SCAN": {"without_the_guest": {"stacking": "cubic", "neighbours_ang": "4 As at 2.456"}, "neighbours_ang": "4 As at 2.635", "move_off_the_site_ang": 0.0, "bader_charge_e": 0.4, "gap_on_a_mesh_that_misses_the_band_edges_eV": 1.7}}], "change_in_the_fault's_energy_for_each_percent_of_those_sites_mJ_per_m2": {"about": "It's an estimate for dilute guests spread at random, with no segregation. One part sums the energies on the 3 atomic planes of Ga nearest the fault, and is uncertain by about 0.2, from the reference alone. The other is from the fault's own stress, as each per cent changes the lattice by +0.095%, taken as alike along all axes.", "r2SCAN": -0.2, "its_parts": {"from_the_sites": -0.8, "from_the_lattice": 0.6}}, "relaxation_volume_at_the_reference_from_the_cell's_pressure_r2SCAN_ang3": 13.1, "clean_fault_r2SCAN": {"energy_mJ_per_m2": 51.6, "expansion_along_the_normal_ang": 0.034, "volume_for_each_site_ang3": 22.84}, "perfect_crystal_r2SCAN": {"space_group": "F-43m (216)", "unstrained_cell_to_which_the_indices_refer": {"a_ang": 5.672, "b_ang": 5.672, "c_ang": 5.672, "alpha": 90.0, "beta": 90.0, "gamma": 90.0}, "bulk_modulus_at_fixed_shape_and_sites_GPa": 74, "unstrained_gap_on_its_own_denser_mesh_eV": 0.98}, "structures_r2SCAN": {"about": "The atoms are those nearest the guest, in Å from it, with z along the fault's normal.", "cell_ang": [[12.032, -6.947, 0.0], [0.0, 13.893, 0.0], [0.0, 0.0, 26.231]], "at_a_height_of_0.41_ang": ["Tl 0.000 0.000 0.000", "As -2.151 -1.242 -0.901", "As 2.151 -1.242 -0.899", "As 0.000 0.001 2.643", "As 0.000 2.485 -0.899", "Ga 4.055 -0.006 -0.015", "Ga 2.033 -3.509 -0.015", "Ga 2.022 3.516 -0.015", "Ga -2.036 -3.508 -0.016", "Ga -4.056 -0.007 -0.016", "Ga -2.023 3.515 -0.015", "Ga -2.030 -1.172 3.317", "Ga 0.001 2.345 3.317", "Ga 2.031 -1.171 3.317", "Ga -2.030 -1.171 -3.348", "Ga 0.000 2.345 -3.346", "Ga 2.030 -1.172 -3.346", "As 0.000 0.001 -4.111"], "at_the_reference": ["Tl 0.000 0.000 0.000", "As 2.149 1.240 -0.882", "As 0.001 -2.482 -0.882", "As -2.150 1.241 -0.883", "As -0.001 0.000 2.637", "Ga 2.031 3.509 -0.002", "Ga -2.023 -3.513 -0.002", "Ga -4.054 0.004 -0.001", "Ga -2.030 3.509 -0.001", "Ga 4.055 0.004 -0.002", "Ga 2.025 -3.513 -0.001", "Ga -2.028 -1.170 3.317", "Ga 2.028 -1.170 3.317", "Ga 0.000 2.342 3.317", "Ga -2.030 1.172 -3.318", "Ga 2.033 1.172 -3.317", "Ga 0.002 -2.346 -3.317"]}, "run_times": ["r²SCAN relaxation of the perfect crystal, in VASP (2 atoms): 119 s on 16 vCPUs (AMD EPYC).", "r²SCAN relaxation of a fault, with single points of it and of the perfect crystal, in VASP (16 atoms): 490 s on 32 vCPUs (AMD EPYC).", "a search of a guest's sites and forms on the learned potential PET-MAD (192 atoms): 103 s on 16 vCPUs (AMD EPYC).", "r²SCAN runs of the wide cell without a guest, in VASP, 2 runs (192 atoms): 534 to 1,644 s each on 32 vCPUs (AMD EPYC).", "r²SCAN relaxation and single point of a guest at one site, in VASP, 5 runs (192 atoms): 1,438 to 1,890 s each on 32 vCPUs (AMD EPYC).", "HSE06 single points on r²SCAN's structures, in VASP, 3 runs (192 atoms): 1,746 to 3,524 s each on 32 vCPUs (AMD EPYC, Intel Xeon).", "PBEsol search for the perfect crystal's volume, in VASP (2 atoms): 22 s on 16 vCPUs (Intel Xeon).", "PBEsol single points on r²SCAN's structures, in VASP, 3 runs (192 atoms): 231 to 424 s each on 32 vCPUs (AMD EPYC, Intel Xeon)."]}